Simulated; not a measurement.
{"material": "F-43m GaP(100) on Pna2₁ BiInO₃(100)", "family": "junctions of semiconductors and insulators", "design": {"substrate": "BiInO3", "film": "GaP", "fit": 1}, "method": "One abrupt interface between two stoichiometric slabs in vacuum, at 0 K, with the film strained to the substrate. Indices are on the axes of each space group's standard setting. Each crystal was relaxed beforehand in r²SCAN+rVV10 in VASP. The learned potential PET-MAD ranked its faces and endings, and with D3 chose the arrangement, and but for magnetic metals and some other magnets set the film's thinning and inner displacements and each slab's far face, which DFT holds as they are. r²SCAN+rVV10 in our DFT code (PAW, 480 eV, dipole correction) relaxed up to 6 Å on each side of the interface, and the same atoms of each slab alone, for up to three pairs of endings. The values are those of the pair with the highest work of separation less the cost of its two cuts, which is the potential's less what the bare slabs gain in DFT. That pair's bare film is then compared, by its shape, with a table, made once beforehand, of the substrates that this library's calculations relaxed for the same cut of its face. Here the most like of them lies clearly above the lowest in a cell that tiles this one, of those with no more paired anions. So the film is also started from that lowest slab, strained to fit, and relaxed and run in the same way as the search's. It ends 0.40 J/m² lower, so the work of separation, the film's bare levels and the dipole are that film's. The field that carries the film's band edges to the interface in the joined cell is still fitted with the search's own film. Band edges are those of the unstrained bulk crystals in HSE06, plus any spin–orbit shift, lined up by the atoms' potentials in each slab's middle, and followed to the interface along any field there. The spin–orbit shifts of BiInO₃ are HSE06's own, on that build. They're how far the whole zone's edges move, against the mean potential, when the coupling is turned on. The spin–orbit shifts of GaP are from r²SCAN in VASP.", "check_against_measurements": {"summary": "The valence offsets were compared with published measurements on 103 pairs, whatever face was measured, and the conduction offsets on 40, many of them derived from measured gaps. They were 0.91 and 0.93 eV off (root mean square). Half of the valence offsets were within 0.38 eV, but 19 missed by over 1 eV, and the worst by 3.9 eV. Sorted afterwards, those with a face that is said to be made neutral by a partly filled plane, or with a warning of a field, did no better than predicting no change, and those with a gap of over 6 eV were about 1.2 eV off. The work and the dipole are unchecked. About a fifth of the library was added after this comparison: most of its magnets, ordered alloys and semimetals, every crystal of over 24 atoms, and those with Pr, Nd or a noble gas.", "properties": {"valence offset": {"bar": "missed, with a mean error in a change of 0.92 eV, against a bar of 0.35 and 1.76 for predicting no change", "least_change_taken_as_resolved": "0.95 eV"}, "conduction offset": {"bar": "missed, with a mean error in a change of 0.70 eV, against a bar of 0.35 and 1.42 for predicting no change", "least_change_taken_as_resolved": "0.95 eV"}}}, "known_limit": "Our DFT code often warns that a k-mesh, which is shifted off Γ, lacks the crystal's symmetry. For 107 bulk crystals with that warning, the HSE06 gaps were within 0.1 eV of VASP's. Its effect on the slabs is untested.", "warnings": ["Nothing tests how far the two crystals would react in time, or whether this interface could be grown. Other faces, endings or oxygen contents can give very different values."], "caution": "Some of these results are doubtful; see the notes after them.", "substrate": {"formula": "BiInO3", "space_group": "Pna2_1", "lattice_lengths_A": [5.972, 5.618, 8.322], "face": "(100)", "cells_in_the_ending": 1, "outer_planes_before_relaxing": "O₂, BiO at 0.9 Å, In₂O at 1.3 Å, Bi at 1.6 Å", "on_the_relaxed_bare_face": "each element's outermost atom lies at a depth of 0.0 Å for O, 0.5 Å for Bi and 1.1 Å for In", "hse06_gap_eV": 3.68, "r2scan_rvv10_gap_without_spin_orbit_coupling_eV": 3.42, "spin_orbit_coupling_included": true, "bare_ionisation_energy_eV": 6.92, "bare_electron_affinity_eV": 3.24}, "film": {"formula": "GaP", "space_group": "F-43m", "lattice_lengths_A": [5.434, 5.434, 5.434], "face": "(100)", "cells_in_the_ending": 2, "outer_planes_before_relaxing": "P, Ga₂ at 1.4 Å, P₂ at 2.7 Å", "on_the_relaxed_bare_face": "each element's outermost atom lies at a depth of 0.0 Å for P and 0.9 Å for Ga", "note": "The lattice lengths are the unstrained crystal's, and the bare levels the strained film's.", "hse06_gap_eV": 2.21, "r2scan_rvv10_gap_without_spin_orbit_coupling_eV": 1.79, "spin_orbit_coupling_included": true, "bare_ionisation_energy_eV": 5.84, "bare_electron_affinity_eV": 3.63}, "fit": "6 cells of GaP(100) on 2 of BiInO₃(100), with [010] along [010], in 93.5 Å² and 224 atoms; the film is strained by +3.4% and +2.1% in the plane and −2.5% along its normal", "values": {"valence_offset_eV": 1.42, "conduction_offset_eV": -0.06, "work_of_separation_J_per_m2": 1.2, "shortest_distance_across_A": 1.63, "interface_dipole_eV": 0.34, "alignment": "between types I and II, as the two conduction edges are nearly level"}, "standard_errors": {}, "definitions": {"valence_offset_eV": "The film's valence edge less the substrate's.", "conduction_offset_eV": "The film's conduction edge less the substrate's.", "work_of_separation_J_per_m2": "The energy to part the interface into two relaxed slabs, with the film still strained.", "shortest_distance_across_A": "The shortest distance between an atom of the substrate and one of the film.", "interface_dipole_eV": "How far joining raises the film's levels against the substrate's, from where a common vacuum level puts them."}, "search": ["the learned potential PET-MAD, with D3's dispersion, relaxed 32 placings of 2 pairs of endings, and has a work of separation of 1.50 J/m² for this one, against its own bare slabs", "BiInO₃ ends, before relaxing and in one cell of its face, in O₂, BiO at 0.9 Å, In₂O at 1.3 Å, Bi at 1.6 Å", "GaP(100) is made neutral by a partly filled outer plane, and ends, before relaxing and in 2 cells of its face, in P, Ga₂ at 1.4 Å, P₂ at 2.7 Å"], "other_endings": ["with GaP ending in Ga, P₂ at 1.4 Å, Ga₂ at 2.7 Å, the search's own cells rank 0.26 J/m² behind in the same DFT, and that pair was taken no further"], "bonding": "shortest distance across 1.63 Å (P–O, the film's atom first); contacts within 1.17 times their covalent radii and 0.7 Å of both atoms' shortest: P–O 1.1 per nm² at 1.63 Å, Ga–O 5.3 per nm² at 1.86–1.90 Å, P–In 2.1 per nm² at 2.46–2.49 Å, P–Bi 1.1 per nm² at 2.71 Å, Ga–Bi 1.1 per nm² at 2.78 Å", "structure": {"cell_A": [[5.618, 0.0, 0.0], [0.0, 16.645, 0.0], [0.0, 0.0, 53.76]], "symbols": "O O Bi O In In O Bi O O O O Bi O In In O Bi O O O O Bi O In In O Bi O O O O Bi O In In O Bi O O O O Bi O In In O Bi O O O O Bi O In In O Bi O O O O Bi O In In O Bi O O O O Bi O In In O Bi O O O O Bi O In In O Bi O O O O Bi O In In O Bi O O O O Bi O In In O Bi O O O O Bi O In In O Bi O O O O Bi O In In O Bi O O O O Bi O In In O Bi O O P Ga Ga P P Ga Ga P P Ga Ga P P Ga Ga P P Ga Ga P P Ga Ga P P Ga Ga P P Ga Ga P P Ga Ga P P Ga Ga P P Ga Ga P P Ga Ga P P Ga Ga P P Ga Ga P P Ga Ga P P Ga Ga P P Ga Ga P P Ga Ga P P Ga Ga P P Ga Ga P P Ga Ga P", "substrate_atoms": 140, "positions_from_the_learned_potential_A": [[3.83, 5.84, 7.12], [3.94, 1.86, 7.19], [3.04, 8.32, 7.65], [0.73, 3.95, 7.82], [5.56, 5.93, 8.24], [0.02, 2.03, 8.31], [4.98, 8.03, 8.5], [2.85, 4.31, 8.31], [1.87, 6.19, 9.08], [1.8, 1.15, 9.21], [4.52, 5.35, 10.01], [4.77, 1.95, 10.27], [5.58, 8.25, 10.82], [2.13, 3.85, 10.81], [2.78, 5.98, 11.12], [2.78, 1.85, 11.08], [3.44, 8.02, 11.4], [5.61, 4.11, 11.53], [0.9, 6.11, 12.12], [1.09, 1.2, 12.36], [3.9, 5.37, 12.89], [3.71, 1.94, 13.14], [2.82, 8.31, 13.77], [0.64, 3.87, 13.84], [5.62, 6.02, 14.12], [0.0, 1.86, 14.12], [4.98, 8.03, 14.39], [2.8, 4.15, 14.47], [1.91, 6.1, 15.1], [1.72, 1.2, 15.35], [4.52, 5.37, 15.87], [4.72, 1.94, 16.12], [5.61, 8.31, 16.75], [2.17, 3.87, 16.82], [2.81, 6.02, 17.1], [2.81, 1.86, 17.1], [3.45, 8.03, 17.38], [0.01, 4.15, 17.45], [0.9, 6.1, 18.08], [1.09, 1.2, 18.33], [3.9, 5.37, 18.86], [3.71, 1.94, 19.11], [2.82, 8.31, 19.74], [0.64, 3.87, 19.81], [5.62, 6.02, 20.09], [0.0, 1.86, 20.09], [4.98, 8.03, 20.37], [2.8, 4.15, 20.44], [1.91, 6.1, 21.07], [1.72, 1.2, 21.32], [4.52, 5.37, 21.84], [4.71, 1.9, 22.14], [0.02, 8.24, 22.66], [2.2, 3.82, 22.76], [2.82, 6.01, 23.06], [2.8, 1.81, 23.08], [3.51, 7.99, 23.31], [0.07, 4.05, 23.24], [0.86, 6.1, 23.92], [1.05, 1.13, 24.46], [3.75, 5.32, 24.94], [3.61, 2.03, 25.2], [2.92, 8.12, 25.92], [0.85, 3.85, 25.37], [0.03, 5.97, 25.87], [5.56, 2.09, 26.18], [5.03, 7.92, 26.18], [2.75, 4.14, 26.46], [1.85, 6.21, 27.17], [1.6, 1.37, 27.39], [3.83, 14.16, 7.12], [3.94, 10.18, 7.19], [3.04, 0.0, 7.65], [0.73, 12.27, 7.82], [5.56, 14.26, 8.24], [0.02, 10.35, 8.31], [4.98, 16.36, 8.5], [2.85, 12.63, 8.31], [1.87, 14.51, 9.08], [1.8, 9.47, 9.21], [4.52, 13.68, 10.01], [4.77, 10.28, 10.27], [5.58, 16.57, 10.82], [2.13, 12.17, 10.81], [2.78, 14.3, 11.12], [2.78, 10.17, 11.08], [3.44, 16.34, 11.4], [5.61, 12.43, 11.53], [0.9, 14.43, 12.12], [1.09, 9.53, 12.36], [3.9, 13.69, 12.89], [3.71, 10.26, 13.14], [2.82, 16.63, 13.77], [0.64, 12.19, 13.84], [5.62, 14.34, 14.12], [0.0, 10.18, 14.12], [4.98, 16.36, 14.39], [2.8, 12.47, 14.47], [1.91, 14.42, 15.1], [1.72, 9.53, 15.35], [4.52, 13.69, 15.87], [4.72, 10.26, 16.12], [5.61, 16.63, 16.75], [2.17, 12.19, 16.82], [2.81, 14.34, 17.1], [2.81, 10.18, 17.1], [3.45, 16.36, 17.38], [0.01, 12.47, 17.45], [0.9, 14.42, 18.08], [1.09, 9.53, 18.33], [3.9, 13.69, 18.86], [3.71, 10.26, 19.11], [2.82, 16.63, 19.74], [0.64, 12.19, 19.81], [5.62, 14.34, 20.09], [0.0, 10.18, 20.09], [4.98, 16.36, 20.37], [2.8, 12.47, 20.44], [1.91, 14.42, 21.07], [1.72, 9.53, 21.32], [4.52, 13.69, 21.84], [4.74, 10.3, 22.1], [5.6, 16.54, 22.69], [2.21, 12.15, 22.79], [2.85, 14.27, 23.14], [2.84, 10.07, 23.07], [3.47, 16.33, 23.53], [0.08, 12.27, 23.28], [0.9, 14.54, 24.01], [1.06, 9.57, 24.19], [3.83, 13.58, 25.07], [3.73, 10.3, 25.05], [2.59, 0.12, 25.76], [0.88, 12.18, 25.46], [0.14, 14.09, 25.93], [0.09, 10.0, 25.95], [4.53, 0.28, 27.01], [2.98, 12.0, 26.42], [2.41, 13.34, 28.43], [2.77, 9.19, 27.68], [5.26, 13.21, 46.64], [4.25, 14.29, 44.97], [0.73, 12.22, 44.96], [2.49, 13.26, 43.74], [5.3, 10.48, 43.73], [1.1, 9.11, 42.38], [3.87, 11.85, 42.39], [5.29, 13.25, 41.08], [2.49, 10.48, 41.05], [3.89, 9.1, 39.75], [1.08, 11.87, 39.75], [2.49, 13.26, 38.42], [5.3, 10.48, 38.42], [1.08, 14.64, 37.1], [3.89, 11.87, 37.1], [5.3, 13.26, 35.77], [2.49, 10.48, 35.77], [3.89, 9.1, 34.45], [1.08, 11.87, 34.45], [2.48, 13.29, 33.14], [5.33, 10.43, 33.12], [1.07, 9.06, 31.7], [3.92, 11.87, 31.91], [5.28, 13.31, 30.6], [2.52, 10.55, 30.57], [3.97, 9.47, 29.07], [1.27, 12.12, 29.36], [5.27, 11.13, 28.04], [5.26, 2.11, 46.64], [4.25, 3.2, 44.97], [0.73, 1.12, 44.96], [2.49, 2.16, 43.74], [5.3, 16.03, 43.73], [1.1, 14.66, 42.38], [3.87, 0.75, 42.39], [5.29, 2.16, 41.08], [2.49, 16.03, 41.05], [3.89, 14.64, 39.75], [1.08, 0.77, 39.75], [2.49, 2.16, 38.42], [5.3, 16.03, 38.42], [1.08, 3.55, 37.1], [3.89, 0.77, 37.1], [5.3, 2.16, 35.77], [2.49, 16.03, 35.77], [3.89, 14.64, 34.45], [1.08, 0.77, 34.45], [2.5, 2.15, 33.12], [5.29, 16.04, 33.18], [1.05, 14.7, 31.86], [3.88, 0.71, 31.86], [5.35, 1.97, 30.5], [2.48, 16.05, 30.47], [3.68, 14.42, 29.27], [1.06, 0.55, 29.02], [5.18, 15.69, 27.85], [5.26, 7.66, 46.64], [4.25, 8.75, 44.97], [0.73, 6.67, 44.96], [2.49, 7.71, 43.74], [5.3, 4.93, 43.73], [1.1, 3.56, 42.38], [3.87, 6.3, 42.39], [5.29, 7.71, 41.08], [2.49, 4.93, 41.05], [3.89, 3.55, 39.75], [1.08, 6.32, 39.75], [2.49, 7.71, 38.42], [5.3, 4.93, 38.42], [1.08, 9.1, 37.1], [3.89, 6.32, 37.1], [5.3, 7.71, 35.77], [2.49, 4.93, 35.77], [3.89, 3.55, 34.45], [1.08, 6.32, 34.45], [2.49, 7.71, 33.07], [5.27, 4.95, 33.08], [1.06, 3.5, 31.86], [3.94, 6.42, 31.71], [5.32, 7.71, 30.16], [2.4, 4.95, 30.53], [4.04, 3.65, 29.67], [1.02, 6.06, 28.92], [5.24, 4.33, 27.91]], "relaxed_positions_A": [[3.83, 5.84, 7.12], [3.94, 1.86, 7.19], [3.04, 8.32, 7.65], [0.73, 3.95, 7.82], [5.56, 5.93, 8.24], [0.02, 2.03, 8.31], [4.98, 8.03, 8.5], [2.85, 4.31, 8.31], [1.87, 6.19, 9.08], [1.8, 1.15, 9.21], [4.52, 5.35, 10.01], [4.77, 1.95, 10.27], [5.58, 8.25, 10.82], [2.13, 3.85, 10.81], [2.78, 5.98, 11.12], [2.78, 1.85, 11.08], [3.44, 8.02, 11.4], [5.61, 4.11, 11.53], [0.9, 6.11, 12.12], [1.09, 1.2, 12.36], [3.9, 5.37, 12.89], [3.71, 1.94, 13.14], [2.82, 8.31, 13.77], [0.64, 3.87, 13.84], [5.62, 6.02, 14.12], [0.0, 1.86, 14.12], [4.98, 8.03, 14.39], [2.8, 4.15, 14.47], [1.91, 6.1, 15.1], [1.72, 1.2, 15.35], [4.52, 5.37, 15.87], [4.72, 1.94, 16.12], [5.61, 8.31, 16.75], [2.17, 3.87, 16.82], [2.81, 6.02, 17.1], [2.81, 1.86, 17.1], [3.45, 8.03, 17.38], [0.01, 4.15, 17.45], [0.9, 6.1, 18.08], [1.09, 1.2, 18.33], [3.9, 5.37, 18.86], [3.71, 1.94, 19.11], [2.82, 8.31, 19.74], [0.64, 3.87, 19.81], [5.62, 6.02, 20.09], [0.0, 1.86, 20.09], [4.98, 8.03, 20.37], [2.8, 4.15, 20.44], [1.91, 6.1, 21.07], [1.72, 1.2, 21.32], [4.52, 5.37, 21.84], [4.7, 1.81, 22.11], [-0.04, 8.18, 22.7], [2.19, 3.85, 22.72], [2.81, 5.99, 23.12], [2.79, 1.88, 23.06], [3.49, 8.03, 23.28], [-0.02, 4.12, 23.35], [0.88, 6.08, 24.04], [1.04, 1.05, 24.33], [3.91, 5.28, 24.74], [3.52, 1.83, 25.09], [2.91, 7.98, 26.29], [0.5, 3.7, 25.49], [-0.14, 5.84, 25.95], [5.44, 1.86, 25.92], [5.02, 7.93, 26.07], [2.44, 3.77, 27.02], [2.78, 6.57, 27.8], [1.51, 1.63, 27.31], [3.83, 14.16, 7.12], [3.94, 10.18, 7.19], [3.04, 0.0, 7.65], [0.73, 12.27, 7.82], [5.56, 14.26, 8.24], [0.02, 10.35, 8.31], [4.98, 16.36, 8.5], [2.85, 12.63, 8.31], [1.87, 14.51, 9.08], [1.8, 9.47, 9.21], [4.52, 13.68, 10.01], [4.77, 10.28, 10.27], [5.58, 16.57, 10.82], [2.13, 12.17, 10.81], [2.78, 14.3, 11.12], [2.78, 10.17, 11.08], [3.44, 16.34, 11.4], [5.61, 12.43, 11.53], [0.9, 14.43, 12.12], [1.09, 9.53, 12.36], [3.9, 13.69, 12.89], [3.71, 10.26, 13.14], [2.82, 16.63, 13.77], [0.64, 12.19, 13.84], [5.62, 14.34, 14.12], [0.0, 10.18, 14.12], [4.98, 16.36, 14.39], [2.8, 12.47, 14.47], [1.91, 14.42, 15.1], [1.72, 9.53, 15.35], [4.52, 13.69, 15.87], [4.72, 10.26, 16.12], [5.61, 16.63, 16.75], [2.17, 12.19, 16.82], [2.81, 14.34, 17.1], [2.81, 10.18, 17.1], [3.45, 16.36, 17.38], [0.01, 12.47, 17.45], [0.9, 14.42, 18.08], [1.09, 9.53, 18.33], [3.9, 13.69, 18.86], [3.71, 10.26, 19.11], [2.82, 16.63, 19.74], [0.64, 12.19, 19.81], [5.62, 14.34, 20.09], [0.0, 10.18, 20.09], [4.98, 16.36, 20.37], [2.8, 12.47, 20.44], [1.91, 14.42, 21.07], [1.72, 9.53, 21.32], [4.52, 13.69, 21.84], [4.72, 10.29, 22.06], [5.6, 16.5, 22.67], [2.18, 12.12, 22.75], [2.85, 14.19, 23.14], [2.82, 10.05, 23.1], [3.49, 16.25, 23.53], [0.03, 12.0, 23.31], [1.17, 14.86, 24.29], [0.93, 9.78, 24.09], [3.89, 13.68, 25.14], [3.93, 10.67, 24.88], [2.57, -0.09, 25.53], [1.06, 12.23, 25.4], [0.21, 14.04, 25.97], [0.06, 9.95, 25.97], [4.61, 0.14, 26.86], [3.06, 12.04, 26.4], [2.66, 13.53, 28.46], [3.17, 9.52, 27.65], [5.59, 13.48, 46.7], [4.58, 14.57, 45.03], [1.06, 12.49, 45.02], [2.82, 13.53, 43.8], [5.63, 10.75, 43.79], [1.43, 9.38, 42.44], [4.2, 12.12, 42.45], [5.62, 13.53, 41.14], [2.82, 10.75, 41.11], [4.22, 9.37, 39.81], [1.41, 12.14, 39.81], [2.82, 13.53, 38.48], [5.63, 10.75, 38.48], [1.41, 14.92, 37.16], [4.22, 12.14, 37.16], [5.63, 13.53, 35.83], [2.82, 10.75, 35.83], [4.22, 9.37, 34.51], [1.41, 12.14, 34.51], [2.79, 13.57, 33.19], [5.64, 10.73, 33.21], [1.38, 9.35, 31.82], [4.22, 12.13, 31.96], [5.56, 13.54, 30.63], [2.83, 10.8, 30.63], [4.29, 9.7, 29.15], [1.55, 12.34, 29.38], [5.56, 11.31, 28.02], [5.59, 2.38, 46.7], [4.58, 3.47, 45.03], [1.06, 1.39, 45.02], [2.82, 2.44, 43.8], [5.63, 16.3, 43.79], [1.43, 14.93, 42.44], [4.2, 1.02, 42.45], [5.62, 2.43, 41.14], [2.82, 16.3, 41.11], [4.22, 14.92, 39.81], [1.41, 1.04, 39.81], [2.82, 2.43, 38.48], [5.63, 16.3, 38.48], [1.41, 3.82, 37.16], [4.22, 1.04, 37.16], [5.63, 2.43, 35.83], [2.82, 16.3, 35.83], [4.22, 14.92, 34.51], [1.41, 1.04, 34.51], [2.82, 2.4, 33.17], [5.59, 16.32, 33.2], [1.36, 14.98, 31.86], [4.2, 1.01, 31.82], [5.64, 2.31, 30.47], [2.75, 16.31, 30.43], [3.93, 14.62, 29.28], [1.22, 0.82, 29.01], [5.42, 15.75, 27.83], [5.59, 7.93, 46.7], [4.58, 9.02, 45.03], [1.06, 6.94, 45.02], [2.82, 7.98, 43.8], [5.63, 5.2, 43.79], [1.43, 3.84, 42.44], [4.2, 6.57, 42.45], [5.62, 7.98, 41.14], [2.82, 5.21, 41.11], [4.22, 3.82, 39.81], [1.41, 6.59, 39.81], [2.82, 7.98, 38.48], [5.63, 5.21, 38.48], [1.41, 9.37, 37.16], [4.22, 6.59, 37.16], [5.63, 7.98, 35.83], [2.82, 5.21, 35.83], [4.22, 3.82, 34.51], [1.41, 6.59, 34.51], [2.83, 7.99, 33.16], [5.65, 5.19, 33.16], [1.43, 3.78, 31.84], [4.31, 6.65, 31.83], [5.67, 8.04, 30.34], [2.94, 5.17, 30.65], [4.12, 3.63, 29.23], [1.57, 6.47, 29.25], [5.89, 4.89, 28.21]], "largest_force_eV_per_A": 0.075}, "notes_on_the_results": {"warnings": ["Alone, the slab of GaP has states deep in its gap, as a face that isn't fully reconstructed does. Its bare levels, the dipole and the work may therefore be far from a real surface's, and so may the line-up where the crystals hardly bond.", "The joined cell has rearranged, moving an atom of O in BiInO₃ by 1.8 Å, and another search could end elsewhere.", "The crystals have begun to react or mix, and the values include that. These atoms have lost at least half of their shortest bonds to their own crystal, and are bonded to the other: 2 O of BiInO₃ (from In to Ga).", "Alone, the slab of GaP has rearranged, moving an atom of P by 4.0 Å. Its bare levels are that slab's, and the work is measured against it.", "The joined cell is the search's own, and wasn't started again from the lower bare film, so it may not be the lowest. A lower one would have a higher work, and could have another line-up and dipole.", "The comparison with measurements had each search's own bare slabs and joined cell, so it doesn't test a work that is found this way.", "The comparison with measurements had no search of the whole zone, and took every spin–orbit shift from r²SCAN, so it doesn't test how the edges of BiInO₃ are found here."]}, "run_times": ["structure search with the learned potential PET-MAD and D3 (224 atoms): 680 s on 16 vCPUs (AMD EPYC).", "r²SCAN+rVV10 potentials and edges of a bulk crystal in our DFT code, 2 runs (2 to 20 atoms): 3 to 10 s each on 16 vCPUs (AMD EPYC).", "HSE06 band edges of a bulk crystal in our DFT code (20 atoms): 13 s on 60 vCPUs (AMD EPYC).", "HSE06 band edges of a bulk crystal in our DFT code (2 atoms): 8 s on 16 vCPUs (Intel Xeon).", "r²SCAN+rVV10 relaxation of a slab in our DFT code, 6 runs (84 to 224 atoms): 186 to 4,051 s each on 16 vCPUs (Intel Xeon).", "r²SCAN+rVV10 single point of a slab in our DFT code, 5 runs (84 to 224 atoms): 84 to 734 s each on 16 vCPUs (Intel Xeon).", "r²SCAN+rVV10 relaxation of the film that starts from the table's slab in our DFT code (84 atoms): 414 s on 16 vCPUs (Intel Xeon).", "r²SCAN+rVV10 single point of the film that starts from the table's slab in our DFT code (84 atoms): 86 s on 16 vCPUs (Intel Xeon).", "HSE06 band edges of BiInO₃, at listed points and over the zone, in our DFT code (20 atoms): 39 s on 16 vCPUs (Intel Xeon).", "HSE06 band edges of BiInO₃ over the zone, without and with spin–orbit coupling, each started from r²SCAN, in our DFT code (20 atoms): 426 s on 16 vCPUs (Intel Xeon).", "HSE06 band edges of GaP, at listed points and over the zone, in our DFT code (2 atoms): 10 s on 16 vCPUs (AMD EPYC)."]}